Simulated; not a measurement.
{"formula": "BiNi2Te3", "space_group": "C2/m", "property": "Bader charges", "method": {"name": "r²SCAN+rVV10, with Bader's analysis of the density", "program": "our DFT code", "known_error": "In our tests on over 100 crystals, our DFT code's and VASP's mean charges of an element differed by 0.01 e in the median, and by about 0.3 e at most, in perchlorates, where our DFT code's match a calculation with all the electrons."}, "notes": ["Sites are numbered by element in the order of the structure's list, and are given only where an element's atoms differ by 0.05 e or more.", "A Bader charge is not an oxidation state: in a salt it's usually smaller, and in an alloy it also counts how the atoms share the space.", "Our own script averages the atoms' charges, and gives any maximum of the density on a bond between two like atoms of a non-metal or metalloid to those atoms.", "Electrons between the atoms, as in an electride, count as an atom's unless the density has a maximum there.", "The values leave out spin–orbit coupling."], "structure": {"cell": {"a": 12.873, "b": 3.85, "c": 12.732, "beta": 117.04}, "sites": [["Bi", "4i", 0.1072, 0, 0.2324], ["Ni", "4i", 0.1254, 0, 0.8841], ["Ni", "4i", 0.3701, 0, 0.6132], ["Te", "4i", 0.1509, 0, 0.5266], ["Te", "4i", 0.3525, 0, 0.9745], ["Te", "4i", 0.4101, 0, 0.2608]], "relaxed_in": "r²SCAN+rVV10", "starting_structure": "a guess, made by putting other elements into another crystal's structure, and relaxing or resizing it with learned potentials"}, "values": {"mean_charges_e": {"Bi": 0.46, "Ni": -0.04, "Te": -0.13}, "charges_of_unlike_sites_e": {"Ni1": 0.01, "Ni2": -0.09, "Te1": -0.1, "Te2": -0.17, "Te3": -0.1}, "mean_basin_volumes_Å3": {"Bi": 27.0, "Ni": 13.1, "Te": 29.1}}, "ground_state": {"method": "r²SCAN+rVV10", "program": "our DFT code", "energy_above_hull_meV_per_atom": 0, "magnetic_order": "none"}, "run_times": {"this_property": ["Our DFT code, r²SCAN+rVV10 single point with Bader charges (12 atoms, 392 k-points): 26 s on 16 vCPUs (AMD EPYC)."]}}